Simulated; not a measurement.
{"material": "Fm-3m YSe(100) on F-43m ZnS(110)", "family": "metals on semiconductors and insulators", "design": {"substrate": "ZnS", "film": "YSe", "fit": 1}, "method": "One abrupt interface between two stoichiometric slabs in vacuum, at 0 K, with the film strained to the substrate. Indices are on the axes of each space group's standard setting. Each crystal was relaxed beforehand in r²SCAN+rVV10 in VASP. The learned potential PET-MAD ranked its faces and endings, and with D3 chose the arrangement, and but for magnetic metals and some other magnets set the film's thinning and inner displacements and each slab's far face, which DFT holds as they are. r²SCAN+rVV10 in our DFT code (PAW, 480 eV, dipole correction) relaxed up to 6 Å on each side of the interface, and the same atoms of each slab alone, for up to three pairs of endings. The values are those of the pair with the highest work of separation less the cost of its two cuts, which is the potential's less what the bare slabs gain in DFT. Band edges are those of the unstrained bulk crystals in HSE06, plus any spin–orbit shift from r²SCAN in VASP, lined up by the atoms' potentials in each slab's middle, and followed to the interface along any field there.", "check_against_measurements": {"summary": "The barriers were compared with published measurements on 249 pairs, whatever face was measured and with a pair's two barriers related by its measured gap, and were 0.45 eV off for electrons and 0.53 for holes (root mean square), with the largest misses on wide gaps. Their differences between two substrates under one metal beat predicting none, though for electrons only narrowly without the gaps of over 5 eV, but those between two metals on one substrate didn't: they were 0.44 eV off against 0.38, though 70% of those measured at 0.2 eV or more had the right sign. The works were compared with those of 62 pairs, mostly from liquid drops on ceramics or glass and then raised by 28% (the median by which the solid metals' calculated surface energies exceed their liquids' measured surface tensions), and were 0.76 J/m² too high on average, most of all on nitrides, SiC and diamond, and their differences were worse than predicting none (1.04 against 0.54 J/m²). The dipole is unchecked. Where two metals' barriers were calculated to differ by 0.65 eV or more, the measured difference was typically a third of that, so a ranking of metals is the calculation's, and may not hold in real contacts. The 25 electron barriers that were calculated at 0.6 eV or less, with 1.5 eV or more for holes, were 0.5 eV too low on average. About a fifth of the library was added after this comparison: most of its magnets, ordered alloys and semimetals, every crystal of over 24 atoms, and those with Pr, Nd or a noble gas. Eleven electron barriers with those metals, seven of them Cr's, were then 0.77 eV off, or 0.43 without Cr on BN, which was 2.2 eV too low. Three more were stopped unfinished.", "properties": {"electron barrier": {"bar": "missed, with an error in a change of substrate of 0.63 eV, against a bar of 0.40 and 1.31 for predicting no change", "least_change_taken_as_resolved": "0.65 eV"}, "hole barrier": {"bar": "missed, with an error in a change of substrate of 0.80 eV, against a bar of 0.40 and 1.71 for predicting no change", "least_change_taken_as_resolved": "0.8 eV"}}, "failed": {"a barrier's change between two metals on one substrate": "an error of 0.44 eV, against a bar of 0.40 and 0.38 for predicting no change", "work of separation": "an error in a change of 1.04 J/m², against a bar of 0.45 and 0.54 for predicting no change"}}, "known_limit": "Against measurements of liquid metals on crystals with a gap, this method's works of separation did worse than predicting no change. They are those of ideal, clean faces, and can be many times the measured ones, above all on diamond, SiC and nitrides. Our DFT code often warns that a k-mesh, which is shifted off Γ, lacks the crystal's symmetry. For 107 bulk crystals with that warning, the HSE06 gaps were within 0.1 eV of VASP's. Its effect on the slabs is untested.", "warnings": ["Nothing tests how far the two crystals would react in time, or whether this interface could be grown. Other faces, endings or oxygen contents can give very different values."], "caution": "Some of these results are doubtful; see the notes after them.", "substrate": {"formula": "ZnS", "space_group": "F-43m", "lattice_lengths_A": [5.37, 5.37, 5.37], "face": "(110)", "cells_in_the_ending": 1, "outer_planes_before_relaxing": "ZnS, ZnS at 1.9 Å", "on_the_relaxed_bare_face": "each element's outermost atom lies at a depth of 0.0 Å for S and 0.6 Å for Zn", "hse06_gap_eV": 3.4, "r2scan_rvv10_gap_without_spin_orbit_coupling_eV": 2.7, "spin_orbit_coupling_included": true, "bare_ionisation_energy_eV": 6.79, "bare_electron_affinity_eV": 3.39}, "film": {"formula": "YSe", "space_group": "Fm-3m", "lattice_lengths_A": [5.742, 5.742, 5.742], "face": "(100)", "cells_in_the_ending": 1, "outer_planes_before_relaxing": "YSe, YSe at 2.9 Å", "on_the_relaxed_bare_face": "each element's outermost atom lies at a depth of 0.0 Å for Se and 0.4 Å for Y", "note": "The lattice lengths are the unstrained crystal's, and the bare levels the strained film's.", "bare_work_function_eV": 2.66}, "fit": "6 cells of YSe(100) on 5 of ZnS(110), with [01-3] along [1-11], in 102.0 Å² and 160 atoms; the film is strained by +4.6% and −1.4% in the plane and −0.2% along its normal", "values": {"electron_barrier_eV": 0.89, "hole_barrier_eV": 2.52, "work_of_separation_J_per_m2": 0.8, "shortest_distance_across_A": 2.64, "interface_dipole_eV": -1.62}, "standard_errors": {}, "definitions": {"electron_barrier_eV": "The substrate's conduction edge less the Fermi level.", "hole_barrier_eV": "The Fermi level less the substrate's valence edge.", "work_of_separation_J_per_m2": "The energy to part the interface into two relaxed slabs, with the film still strained.", "shortest_distance_across_A": "The shortest distance between an atom of the substrate and one of the film.", "interface_dipole_eV": "How far joining raises the film's levels against the substrate's, from where a common vacuum level puts them."}, "search": ["the learned potential PET-MAD, with D3's dispersion, relaxed 32 placings, and has a work of separation of 0.85 J/m² for this one", "ZnS ends, before relaxing and in one cell of its face, in ZnS, ZnS at 1.9 Å", "YSe ends, before relaxing and in one cell of its face, in YSe, YSe at 2.9 Å"], "other_endings": [], "bonding": "shortest distance across 2.64 Å (Y–S, the film's atom first); contacts within 1.17 times their covalent radii and 0.7 Å of both atoms' shortest: Y–S 7.8 per nm² at 2.64–3.04 Å, Y–Zn 5.9 per nm² at 2.90–3.17 Å", "structure": {"cell_A": [[-7.595, 5.37, 0.0], [-3.798, -10.741, 0.0], [0.0, 0.0, 46.08]], "symbols": "Zn S Zn S Zn S Zn S Zn S Zn S Zn S Zn S Zn S Zn S Zn S Zn S Zn S Zn S Zn S Zn S Zn S Zn S Zn S Zn S Zn S Zn S Zn S Zn S Zn S Zn S Zn S Zn S Zn S Zn S Zn S Zn S Zn S Zn S Zn S Zn S Zn S Zn S Zn S Zn S Zn S Zn S Zn S Zn S Zn S Zn S Zn S Zn S Zn S Zn S Y Se Y Se Y Se Y Se Y Se Y Se Y Se Y Se Y Se Y Se Y Se Y Se Y Se Y Se Y Se Y Se Y Se Y Se Y Se Y Se Y Se Y Se Y Se Y Se Y Se Y Se Y Se Y Se Y Se Y Se", "substrate_atoms": 100, "positions_from_the_learned_potential_A": [[-5.7, -2.3, 7.69], [-3.8, -1.25, 7.13], [-7.59, -5.37, 9.07], [-5.7, -4.03, 9.17], [-5.7, -2.67, 11.08], [-7.59, -1.32, 11.03], [-3.8, -0.0, 12.95], [-5.7, -4.03, 12.95], [-5.7, -2.69, 14.84], [-3.8, -1.34, 14.84], [-7.6, -5.37, 16.74], [-5.7, -4.03, 16.74], [-5.7, -2.69, 18.64], [-7.6, -1.34, 18.64], [-7.56, -5.43, 20.55], [-5.7, -4.04, 20.58], [-5.65, -2.67, 22.43], [-7.58, -1.36, 22.38], [-7.42, -4.9, 24.0], [-5.67, -3.63, 24.68], [-5.7, 3.07, 7.69], [-7.6, -6.62, 7.13], [-7.59, -0.0, 9.07], [-5.7, 1.34, 9.17], [-5.7, 2.7, 11.08], [-7.59, 4.05, 11.03], [-7.6, -5.37, 12.95], [-5.7, 1.34, 12.95], [-5.7, 2.69, 14.84], [-7.6, -6.71, 14.84], [-7.6, 0.0, 16.74], [-5.7, 1.34, 16.74], [-5.7, 2.69, 18.64], [-7.6, 4.03, 18.64], [-7.57, 0.03, 20.51], [-5.68, 1.41, 20.68], [-5.73, 2.88, 22.54], [-7.7, 4.03, 22.17], [-7.56, -0.2, 24.42], [-6.24, 3.08, 24.94], [-1.9, -2.3, 7.69], [-7.6, 4.12, 7.13], [-3.8, -5.37, 9.07], [-1.9, -4.03, 9.17], [-1.9, -2.67, 11.08], [-3.8, -1.32, 11.03], [-0.0, -0.0, 12.95], [-1.9, -4.03, 12.95], [-1.9, -2.69, 14.84], [-7.6, 4.03, 14.84], [-3.8, -5.37, 16.74], [-1.9, -4.03, 16.74], [-1.9, -2.69, 18.64], [-3.8, -1.34, 18.64], [-3.8, -5.36, 20.5], [-1.91, -4.05, 20.52], [-1.94, -2.74, 22.43], [-3.79, -1.33, 22.4], [-3.63, -6.0, 24.55], [-1.93, -4.09, 24.3], [-5.7, -7.67, 7.69], [-3.8, -6.62, 7.13], [-3.8, -0.0, 9.07], [-5.7, -9.4, 9.17], [-5.7, -8.05, 11.08], [-7.59, -6.69, 11.03], [-3.8, -5.37, 12.95], [-1.9, 1.34, 12.95], [-5.7, -8.06, 14.84], [-3.8, -6.71, 14.84], [-3.8, 0.0, 16.74], [-1.9, 1.34, 16.74], [-5.7, -8.06, 18.64], [-7.6, -6.71, 18.64], [-3.82, 0.02, 20.52], [-5.75, -9.34, 20.6], [-5.61, -8.21, 22.64], [-7.47, -6.7, 22.58], [-4.42, -0.59, 24.57], [-5.29, -9.52, 24.65], [-9.5, -2.3, 7.69], [-7.6, -1.25, 7.13], [-7.59, 5.37, 9.07], [-9.49, -4.03, 9.17], [-9.49, -2.67, 11.08], [-3.8, -6.69, 11.03], [-7.6, -0.0, 12.95], [-9.49, -4.03, 12.95], [-9.49, -2.69, 14.84], [-7.6, -1.34, 14.84], [0.0, 0.0, 16.74], [-9.49, -4.03, 16.74], [-9.49, -2.69, 18.64], [-3.8, -6.71, 18.64], [-3.85, -10.63, 20.41], [-9.46, -4.07, 20.52], [-9.5, -2.66, 22.31], [-3.81, -6.76, 22.35], [-7.34, 5.08, 24.15], [-9.48, -3.95, 24.29], [-8.54, 2.08, 38.58], [-3.79, -2.4, 38.95], [-3.79, -2.4, 36.0], [-8.54, 2.08, 35.87], [-8.54, 2.08, 33.08], [-3.79, -2.4, 33.08], [-3.76, -2.4, 30.27], [-8.53, 2.07, 30.13], [-8.24, 1.9, 26.51], [-3.58, -2.44, 27.43], [-10.44, -3.29, 38.58], [-5.69, -7.77, 38.95], [-5.69, -7.77, 36.0], [-10.44, -3.3, 35.87], [-10.44, -3.29, 33.08], [-5.69, -7.77, 33.08], [-5.71, -7.76, 30.28], [-10.47, -3.28, 30.14], [-3.31, -8.4, 26.39], [-5.93, -7.64, 27.45], [-4.74, -5.08, 38.58], [-7.59, -4.19, 38.95], [-7.59, -4.19, 36.0], [-4.74, -5.09, 35.87], [-4.74, -5.08, 33.08], [-7.59, -4.19, 33.08], [-7.61, -4.2, 30.26], [-4.73, -5.08, 30.1], [-4.76, -5.01, 26.99], [-7.61, -4.22, 27.44], [-6.64, -1.5, 38.58], [-9.49, -0.61, 38.95], [-9.49, -0.61, 36.0], [-6.64, -1.5, 35.87], [-6.64, -1.5, 33.08], [-9.49, -0.61, 33.08], [-9.45, -0.63, 30.24], [-6.61, -1.54, 30.11], [-6.38, -1.61, 26.71], [-9.4, -0.69, 27.42], [-2.84, 0.29, 38.58], [-5.69, 1.18, 38.95], [-5.69, 1.18, 36.0], [-2.84, 0.29, 35.87], [-2.84, 0.29, 33.08], [-5.69, 1.18, 33.08], [-5.71, 1.16, 30.32], [-2.85, 0.3, 30.11], [-2.87, 0.34, 26.89], [-5.62, 1.08, 27.55], [-8.54, -6.87, 38.58], [-7.59, 4.76, 38.95], [-7.59, 4.76, 36.0], [-8.54, -6.88, 35.87], [-8.54, -6.88, 33.08], [-7.59, 4.76, 33.08], [-7.63, 4.77, 30.28], [-8.59, -6.87, 30.15], [-8.76, -6.88, 27.21], [-7.7, 4.87, 27.45]], "relaxed_positions_A": [[-5.7, -2.3, 7.69], [-3.8, -1.25, 7.13], [-7.59, -5.37, 9.07], [-5.7, -4.03, 9.17], [-5.7, -2.67, 11.08], [-7.59, -1.32, 11.03], [-3.8, 0.0, 12.95], [-5.7, -4.03, 12.95], [-5.7, -2.69, 14.84], [-3.8, -1.34, 14.84], [-7.6, -5.37, 16.74], [-5.7, -4.03, 16.74], [-5.7, -2.69, 18.64], [-7.6, -1.34, 18.64], [-7.56, -5.43, 20.57], [-5.69, -4.05, 20.56], [-5.63, -2.69, 22.43], [-7.57, -1.38, 22.37], [-7.42, -4.95, 24.09], [-5.63, -3.69, 24.63], [-5.7, 3.07, 7.69], [-7.6, -6.62, 7.13], [-7.59, -0.0, 9.07], [-5.7, 1.34, 9.17], [-5.7, 2.7, 11.08], [-7.59, 4.05, 11.03], [-7.6, -5.37, 12.95], [-5.7, 1.34, 12.95], [-5.7, 2.69, 14.84], [-7.6, -6.71, 14.84], [-7.6, 0.0, 16.74], [-5.7, 1.34, 16.74], [-5.7, 2.69, 18.64], [-7.6, 4.03, 18.64], [-7.57, 0.04, 20.53], [-5.68, 1.41, 20.67], [-5.71, 2.89, 22.56], [-7.69, 4.02, 22.16], [-7.46, -0.17, 24.38], [-6.23, 3.11, 24.93], [-1.9, -2.3, 7.69], [-7.6, 4.12, 7.13], [-3.8, -5.37, 9.07], [-1.9, -4.03, 9.17], [-1.9, -2.67, 11.08], [-3.8, -1.32, 11.03], [0.0, 0.0, 12.95], [-1.9, -4.03, 12.95], [-1.9, -2.69, 14.84], [-7.6, 4.03, 14.84], [-3.8, -5.37, 16.74], [-1.9, -4.03, 16.74], [-1.9, -2.69, 18.64], [-3.8, -1.34, 18.64], [-3.8, -5.38, 20.53], [-1.91, -4.05, 20.51], [-1.95, -2.73, 22.44], [-3.8, -1.31, 22.46], [-3.65, -5.84, 24.54], [-1.85, -4.13, 24.26], [-5.7, -7.67, 7.69], [-3.8, -6.62, 7.13], [-3.8, -0.0, 9.07], [-5.7, -9.4, 9.17], [-5.7, -8.05, 11.08], [-7.59, -6.69, 11.03], [-3.8, -5.37, 12.95], [-1.9, 1.34, 12.95], [-5.7, -8.06, 14.84], [-3.8, -6.71, 14.84], [-3.8, 0.0, 16.74], [-1.9, 1.34, 16.74], [-5.7, -8.06, 18.64], [-7.6, -6.71, 18.64], [-3.82, 0.01, 20.55], [-5.75, -9.34, 20.59], [-5.6, -8.22, 22.66], [-7.46, -6.7, 22.58], [-4.65, -0.54, 24.56], [-5.33, -9.56, 24.61], [-9.5, -2.3, 7.69], [-7.6, -1.25, 7.13], [-7.59, 5.37, 9.07], [-9.49, -4.03, 9.17], [-9.49, -2.67, 11.08], [-3.8, -6.69, 11.03], [-7.6, 0.0, 12.95], [-9.49, -4.03, 12.95], [-9.49, -2.69, 14.84], [-7.6, -1.34, 14.84], [0.0, 0.0, 16.74], [-9.49, -4.03, 16.74], [-9.49, -2.69, 18.64], [-3.8, -6.71, 18.64], [-3.85, -10.63, 20.42], [-9.46, -4.07, 20.51], [-9.51, -2.65, 22.33], [-3.81, -6.75, 22.39], [-7.34, 5.09, 24.14], [-9.47, -3.97, 24.27], [-8.54, 2.07, 38.56], [-3.79, -2.4, 38.94], [-3.79, -2.41, 35.98], [-8.54, 2.07, 35.85], [-8.54, 2.07, 33.06], [-3.79, -2.41, 33.06], [-3.73, -2.4, 30.19], [-8.51, 2.06, 30.11], [-8.25, 1.94, 26.5], [-3.55, -2.47, 27.35], [-10.43, -3.3, 38.56], [-5.69, -7.77, 38.94], [-5.69, -7.78, 35.98], [-10.44, -3.3, 35.85], [-10.43, -3.3, 33.06], [-5.69, -7.78, 33.06], [-5.8, -7.71, 30.21], [-10.48, -3.28, 30.13], [-3.33, -8.41, 26.37], [-5.92, -7.68, 27.37], [-4.74, -5.09, 38.56], [-7.59, -4.19, 38.94], [-7.59, -4.2, 35.98], [-4.74, -5.09, 35.85], [-4.74, -5.09, 33.06], [-7.59, -4.2, 33.06], [-7.63, -4.23, 30.2], [-4.72, -5.08, 30.1], [-4.81, -5.04, 27.07], [-7.66, -4.18, 27.39], [-6.64, -1.51, 38.56], [-9.49, -0.61, 38.94], [-9.49, -0.62, 35.98], [-6.64, -1.51, 35.85], [-6.64, -1.51, 33.06], [-9.48, -0.62, 33.06], [-9.45, -0.64, 30.16], [-6.59, -1.54, 30.11], [-6.38, -1.61, 26.73], [-9.38, -0.7, 27.35], [-2.84, 0.28, 38.56], [-5.69, 1.18, 38.94], [-5.69, 1.17, 35.98], [-2.84, 0.28, 35.85], [-2.84, 0.28, 33.06], [-5.69, 1.17, 33.06], [-5.68, 1.19, 30.26], [-2.84, 0.3, 30.1], [-2.89, 0.31, 26.92], [-5.64, 1.06, 27.5], [-8.54, -6.88, 38.56], [-7.59, 4.76, 38.94], [-7.59, 4.75, 35.98], [-8.54, -6.88, 35.85], [-8.54, -6.88, 33.06], [-7.59, 4.75, 33.06], [-7.56, 4.75, 30.21], [-8.59, -6.87, 30.18], [-8.74, -6.88, 27.31], [-7.7, 4.88, 27.4]], "largest_force_eV_per_A": 0.055}, "notes_on_the_results": {"warnings": ["The joined cell has rearranged, moving an atom of S in ZnS by 1.9 Å, and another search could end elsewhere.", "The crystals have begun to react or mix, and the values include that. These atoms have lost at least half of their shortest bonds to their own crystal, and are bonded to the other: 1 Zn of ZnS (from S to Y)."]}, "run_times": ["structure search with the learned potential PET-MAD and D3 (160 atoms): 295 s on 16 vCPUs (Intel Xeon).", "r²SCAN+rVV10 potentials and edges of a bulk crystal in our DFT code (2 atoms): 4 s on 16 vCPUs (AMD EPYC).", "HSE06 band edges of a bulk crystal in our DFT code (2 atoms): 9 s on 16 vCPUs (Intel Xeon).", "r²SCAN+rVV10 relaxation of a slab in our DFT code, 3 runs (60 to 160 atoms): 41 to 354 s each on 16 vCPUs (AMD EPYC, Intel Xeon).", "r²SCAN+rVV10 single point of a slab in our DFT code (160 atoms): 190 s on 60 vCPUs (Intel Xeon).", "r²SCAN+rVV10 single point of a slab in our DFT code, 2 runs (60 to 100 atoms): 73 to 97 s each on 16 vCPUs (AMD EPYC)."]}